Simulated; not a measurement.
{"material": "amorphous Mg₅₉Si₄₁ oxynitride with 12% N", "family": "silicate, aluminate and oxynitride glasses", "design": {"Al": 0, "Mg": 59, "Sr": 0, "La": 0, "Y": 0, "Sc": 0, "Ta": 0, "Ti": 0, "nitrogen": 12}, "nominal_atomic_percent": {"Mg": 25.32, "Si": 17.59, "O": 50.23, "N": 6.85}, "method": "One small cell of this glass, which a learned potential quenched from the melt. r²SCAN in the DFT code relaxed the atoms without spin, in a cell whose volume the potential had set, and HSE06 was run on the result. A gap lies between a cell's highest filled and lowest empty levels at Γ, so tail and defect states count. The formation energy is from the elements' crystals and O₂ and N₂ molecules, with no correction. The quench is many orders of magnitude faster than any real melt's, and the glass has no hydrogen or pores, so a deposited film may be denser or lighter. This composition may crystallise, unmix or lose nitrogen when it is really melted.", "check_against_measurements": "None of these values has been checked against measurements.", "atoms_in_the_cell": {"Mg": 21, "N": 6, "O": 42, "Si": 15}, "shows_crystalline_order": false, "formation_energy_ev_per_atom": -2.646, "r2scan_gap_ev": 3.52, "hse06_gap_ev": 4.443, "relaxation": {"converged": true, "steps": 6, "energy_change_ev": -0.115, "largest_force_left_ev_per_angstrom": 0.043}, "structure_from_the_learned_potential": {"cubic_cell_side_angstrom": 10.023, "positions_angstrom": {"Mg": [[6.631, 4.638, 9.078], [3.531, 6.112, 6.772], [6.068, 7.27, 0.688], [3.748, 3.255, 8.384], [6.553, 9.86, 5.916], [1.932, 6.875, 2.492], [6.188, 1.535, 8.975], [2.549, 0.504, 8.199], [9.945, 4.402, 0.558], [1.34, 3.151, 5.859], [9.786, 9.522, 6.274], [7.049, 6.864, 6.428], [4.888, 6.246, 3.991], [8.447, 9.521, 8.873], [5.927, 1.945, 3.063], [3.688, 1.133, 5.743], [0.709, 2.95, 2.985], [5.827, 3.687, 5.995], [2.935, 7.183, 9.558], [3.963, 9.476, 3.001], [0.344, 6.686, 6.101]], "N": [[7.489, 3.144, 4.747], [9.23, 5.631, 4.769], [4.51, 4.544, 2.901], [8.397, 1.55, 9.188], [8.193, 7.744, 0.086], [0.278, 5.962, 9.164]], "O": [[5.696, 3.295, 7.941], [9.816, 7.243, 2.373], [3.466, 3.451, 0.642], [4.759, 8.135, 9.44], [7.87, 5.263, 2.773], [6.782, 1.92, 1.242], [3.019, 9.67, 4.743], [9.25, 2.859, 6.866], [6.579, 9.545, 7.97], [4.244, 9.847, 7.191], [4.051, 4.762, 5.521], [7.899, 9.001, 2.483], [2.3, 3.255, 4.106], [1.116, 4.947, 6.669], [2.7, 2.218, 7.023], [0.46, 0.705, 7.792], [4.184, 1.408, 9.405], [3.015, 6.051, 1.138], [0.726, 3.333, 8.866], [5.895, 0.073, 3.939], [2.061, 8.976, 9.398], [5.585, 7.78, 2.726], [3.017, 7.152, 4.148], [5.393, 5.398, 0.398], [7.154, 8.196, 4.986], [2.393, 8.778, 1.963], [0.006, 9.484, 1.003], [2.862, 5.172, 8.478], [8.078, 4.009, 0.113], [7.643, 5.994, 8.098], [4.746, 2.464, 4.722], [9.169, 7.954, 7.519], [6.475, 5.495, 5.149], [0.071, 2.134, 4.613], [4.249, 1.235, 2.143], [2.01, 1.183, 0.803], [8.261, 0.682, 5.837], [0.678, 8.383, 4.985], [0.576, 4.93, 2.407], [9.55, 2.554, 1.521], [2.324, 7.608, 6.649], [5.198, 7.357, 6.997]], "Si": [[8.881, 6.827, 8.779], [3.549, 1.803, 0.831], [9.708, 2.089, 8.24], [2.307, 8.271, 5.147], [5.124, 8.691, 7.954], [4.128, 4.867, 1.3], [1.223, 4.888, 8.276], [6.693, 8.717, 3.526], [9.408, 5.807, 3.103], [1.632, 9.588, 0.8], [8.97, 8.339, 1.465], [8.702, 2.193, 5.423], [7.762, 4.795, 4.412], [3.812, 3.763, 4.215], [8.191, 2.456, 0.643]]}}, "structure_relaxed_by_dft": {"cubic_cell_side_angstrom": 10.023, "positions_angstrom": {"Mg": [[6.659, 4.637, 9.059], [3.551, 6.09, 6.763], [6.021, 7.253, 0.675], [3.757, 3.246, 8.39], [6.551, 9.862, 5.913], [1.941, 6.871, 2.489], [6.189, 1.544, 9.025], [2.559, 0.509, 8.201], [9.912, 4.43, 0.61], [1.365, 3.135, 5.879], [9.806, 9.58, 6.23], [7.099, 6.842, 6.369], [4.864, 6.233, 3.981], [8.443, 9.529, 8.842], [5.948, 1.976, 3.052], [3.676, 1.132, 5.732], [0.691, 2.916, 3.024], [5.822, 3.682, 5.982], [2.861, 7.161, 9.512], [3.96, 9.498, 3.005], [0.338, 6.687, 6.126]], "N": [[7.493, 3.142, 4.712], [9.161, 5.706, 4.8], [4.514, 4.514, 2.893], [8.422, 1.54, 9.215], [8.16, 7.744, 0.091], [0.302, 5.99, 9.188]], "O": [[5.711, 3.289, 7.938], [9.81, 7.25, 2.378], [3.476, 3.447, 0.62], [4.724, 8.093, 9.398], [7.913, 5.216, 2.748], [6.765, 1.944, 1.203], [3.028, 9.646, 4.749], [9.213, 2.906, 6.89], [6.568, 9.529, 7.977], [4.241, 9.827, 7.179], [4.032, 4.736, 5.506], [7.891, 9.022, 2.472], [2.303, 3.206, 4.106], [1.109, 4.937, 6.672], [2.724, 2.212, 7.032], [0.474, 0.741, 7.754], [4.175, 1.397, 9.411], [3.049, 6.07, 1.137], [0.722, 3.341, 8.871], [5.903, 0.087, 3.93], [2.058, 8.995, 9.401], [5.579, 7.793, 2.729], [2.995, 7.116, 4.16], [5.407, 5.364, 0.389], [7.162, 8.213, 4.971], [2.399, 8.779, 1.971], [0.01, 9.469, 0.998], [2.852, 5.164, 8.471], [8.092, 4.006, 0.091], [7.676, 5.998, 8.067], [4.755, 2.451, 4.726], [9.186, 7.986, 7.54], [6.445, 5.491, 5.096], [0.078, 2.11, 4.679], [4.241, 1.26, 2.154], [2.007, 1.183, 0.82], [8.234, 0.714, 5.876], [0.698, 8.372, 5.011], [0.604, 4.951, 2.464], [9.519, 2.589, 1.571], [2.361, 7.596, 6.669], [5.233, 7.342, 6.953]], "Si": [[8.891, 6.841, 8.783], [3.545, 1.8, 0.832], [9.702, 2.106, 8.239], [2.321, 8.247, 5.164], [5.124, 8.663, 7.93], [4.136, 4.855, 1.294], [1.208, 4.887, 8.275], [6.69, 8.732, 3.519], [9.416, 5.82, 3.138], [1.634, 9.592, 0.811], [8.962, 8.338, 1.465], [8.692, 2.222, 5.453], [7.747, 4.796, 4.388], [3.809, 3.732, 4.203], [8.195, 2.468, 0.648]]}}, "run_times": ["a learned potential's quench at 7 K/ps in LAMMPS, 4 melts to a run, 4 runs (399 to 403 atoms): 3,781 to 5,409 s each on 4 vCPUs (AMD EPYC).", "a learned potential's quench of 6 small cells in LAMMPS (79 atoms): 324 s on 4 vCPUs (AMD EPYC).", "r²SCAN relaxation, 6 runs (77 to 84 atoms): 18 to 43 s each on 16 vCPUs (AMD EPYC, Intel Xeon).", "r²SCAN single point, 6 runs (77 to 84 atoms): 7 to 10 s each on 16 vCPUs (AMD EPYC, Intel Xeon).", "HSE06 single point, 6 runs (77 to 84 atoms): 13 to 25 s each on 16 vCPUs (AMD EPYC)."]}